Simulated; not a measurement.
{"formula": "Au3SiP7", "space_group": "P2_1/m", "property": "band gap", "method": {"name": "HSE06, without phonons or spin–orbit coupling, but for the values that name the coupling", "program": "dft"}, "notes": ["HSE06's band edges were sought on its k-mesh, at points where the ground state's bands lie at or near their edges, and where its own levels pointed to a narrower gap. So a place that symmetry doesn't fix is usually taken from those bands, and is only rough.", "The change that spin–orbit coupling makes to the gap is from HSE06 made self-consistent with it.", "Coordinates of k are in the reciprocal axes of the conventional cell."], "caution": "Some of these results are doubtful; see the notes after them.", "values": {"band_gap_eV": 0.25, "gap_type": "indirect", "valence_top_at": "near k = (0.54, 0, −0.4)", "conduction_bottom_at": "zone-boundary point k = (0, 0, 0.5)", "least_direct_gap_eV": 0.43, "least_direct_gap_at": "near k = (0.28, 0, 0.4)", "band_gap_with_spin_orbit_eV": 0.26, "least_direct_gap_with_spin_orbit_eV": 0.45}, "structure": {"cell": {"a": 6.201, "b": 10.879, "c": 6.236, "beta": 107.98}, "sites": [["Au", "2e", 0.0644, 0.25, 0.2916], ["Au", "4f", 0.3133, 0.6134, 0.7011], ["Si", "2e", 0.6973, 0.25, 0.9566], ["P", "2e", 0.2985, 0.25, 0.7185], ["P", "4f", 0.1678, 0.08, 0.8254], ["P", "4f", 0.2042, 0.6005, 0.2833], ["P", "4f", 0.2841, 0.0856, 0.1935]], "relaxed_in": "r²SCAN", "starting_structure": "a guess, made by putting other elements into another crystal's structure, and relaxing or resizing it with learned potentials"}, "ground_state": {"method": "r²SCAN", "program": "dft", "energy_above_hull_meV_per_atom": 31, "band_gap_eV": 0.0, "band_gap_with_spin_orbit_eV": 0.0, "magnetic_order": "none"}, "notes_on_the_results": {"notes": ["In so narrow a gap the coupling may have inverted the bands, which this calculation doesn't check.", "The remaining notes are on the crystal's structure and ground state.", "The ground state's bands, in r²SCAN, touch or overlap only slightly, and that functional can close a real gap."], "on_the_method": {"known_error": "In our tests on 27 semiconductors to which it gave under 1 eV, HSE06 missed the measured gap by 0.2 eV on average."}}, "run_times": {"this_property": ["HSE06 single point with band energies, 7 runs (22 atoms): from 35 s (40 k-points, bands at 10 k-points) to 46 s (32 k-points, bands at 10 k-points) on 32 vCPUs (AMD EPYC), summing to 4.6 min.", "HSE06 single point with band energies, 4 runs (22 atoms, 12 k-points): from 24 s (bands at 8 k-points) to 60 s (bands at 11 k-points) on 16 vCPUs (AMD EPYC), summing to 2.7 min.", "HSE06+SOC single point with band energies, 3 runs (22 atoms, 32 k-points): from 10 min (bands at 3 k-points) to 12 min (bands at 10 k-points) on 16 vCPUs (AMD EPYC), summing to 33 min.", "Together these used 12 vCPU-hours."]}}